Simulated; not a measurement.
{"formula": "Bi10O12(SeO4)3", "space_group": "C2", "property": "Bader charges", "method": {"name": "r²SCAN, with Bader's analysis of the density", "program": "our DFT code", "known_error": "In our tests on over 100 crystals, our DFT code's and VASP's mean charges of an element differed by 0.01 e in the median, and by about 0.3 e at most, in perchlorates, where our DFT code's match a calculation with all the electrons."}, "notes": ["Sites are numbered by element in the order of the structure's list, and are given only where an element's atoms differ by 0.05 e or more.", "A Bader charge is not an oxidation state: in a salt it's usually smaller, and in an alloy it also counts how the atoms share the space.", "Our own script averages the atoms' charges, and gives any maximum of the density on a bond between two like atoms of a non-metal or metalloid to those atoms.", "The values leave out spin–orbit coupling.", "The remaining notes are on the crystal's structure and ground state.", "With spin–orbit coupling a gap in r²SCAN is usually too narrow, so it needn't be nearer the real one than the gap without."], "caution": "The crystal's structure or ground state is in some doubt; see the notes after the results.", "structure": {"cell": {"a": 23.791, "b": 5.706, "c": 8.502, "beta": 97}, "sites": [["Bi", "4c", 0.0347, 0, 0.3156], ["Bi", "4c", 0.077, 0.4985, 0.5877], ["Bi", "4c", 0.1463, 0.4959, 0.2398], ["Bi", "4c", 0.1933, 0.9236, 0.5443], ["Bi", "4c", 0.2412, 0.4961, 0.8152], ["Se", "2a", 0, 0.4875, 0], ["Se", "4c", 0.1304, 0.9728, 0.9177], ["O", "2b", 0, 0.2064, 0.5], ["O", "2b", 0, 0.7231, 0.5], ["O", "4c", 0.0201, 0.3278, 0.8553], ["O", "4c", 0.0526, 0.6543, 0.079], ["O", "4c", 0.0798, 0.9031, 0.7759], ["O", "4c", 0.1007, 0.274, 0.3942], ["O", "4c", 0.1077, 0.7578, 0.4154], ["O", "4c", 0.1127, 0.0972, 0.0794], ["O", "4c", 0.1686, 0.7366, 0.9735], ["O", "4c", 0.1739, 0.1518, 0.8371], ["O", "4c", 0.1771, 0.5726, 0.6336], ["O", "4c", 0.2207, 0.7593, 0.3395], ["O", "4c", 0.2235, 0.2758, 0.3129]], "relaxed_in": "r²SCAN", "starting_structure": "a guess, made by putting other elements into another crystal's structure, and relaxing or resizing it with learned potentials"}, "values": {"mean_charges_e": {"Bi": 1.99, "Se": 2.95, "O": -1.2}, "charges_of_unlike_sites_e": {"Bi1": 2.03, "Bi2": 1.99, "Bi3": 2.02, "Bi4": 1.96, "Bi5": 1.93, "O1": -1.25, "O2": -1.25, "O3": -1.15, "O4": -1.15, "O5": -1.13, "O6": -1.24, "O7": -1.24, "O8": -1.12, "O9": -1.17, "O10": -1.19, "O11": -1.22, "O12": -1.24, "O13": -1.25}, "mean_basin_volumes_Å3": {"Bi": 19.4, "Se": 8.1, "O": 14.8}}, "ground_state": {"method": "r²SCAN", "program": "our DFT code", "energy_above_hull_meV_per_atom": 0, "magnetic_order": "none"}, "notes_on_the_results": {"notes": ["The remaining notes are on the crystal's structure and ground state.", "The ground state's band edges weren't searched for again with spin–orbit coupling, so its gap with that may be too wide.", "Without spin–orbit coupling, a wide gap in r²SCAN of an oxide of Bi is typically within about 10% of the measured edge of absorption."]}, "run_times": {"this_property": ["Our DFT code, r²SCAN single point with Bader charges (37 atoms, 80 k-points): 36 s on 16 vCPUs (AMD EPYC)."]}}